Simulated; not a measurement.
{"title": "Cu dissolved in Ta₄N₅", "series": ["Cu in conducting nitrides, between the sites", "Cu in conducting nitrides, on a metal's site", "Cu in conducting nitrides, on a non-metal's site", "Guests in Ta₄N₅, between the sites", "Guests in Ta₄N₅, on the N site", "Guests in Ta₄N₅, on the Ta site"], "method": "Plane-wave PAW DFT in our DFT code, in a neutral periodic cell of the ideal crystal, of fixed size, at 0 K, with no zero-point energy or spin–orbit coupling. The learned potentials PET-MAD-S 1.6 and PET-OMat-S 1.0 proposed starting structures, and give none of the values. r²SCAN relaxed them with quicker settings: a 2×2×2 k-mesh, a smearing of 0.2 eV, coarser grids, larger cores for a host's late metals, and plane waves that fade out around 390 eV. r²SCAN's energies are single points at those structures, on a 5×5×5 mesh (interpolated from a coarser one) with that cutoff at 510 eV and a search for lower electronic and magnetic states, and are extrapolated from a smearing of 0.1 eV to none. PBEsol, RPBE and optB86b-vdW gave single points on the coarse mesh, with spin only where r²SCAN has moments and with those structures stretched to each one's own lattice, and take r²SCAN's correction for the mesh. Tantalum has 13 valence electrons.", "definitions": "A solution energy is that of putting one guest atom in the crystal, and is positive where that costs energy. The guest comes from face-centred cubic Cu. A removed host atom goes to a reservoir at either of two limits. Each is where the host meets that pure element (body-centred cubic Ta; N₂ gas) or, if that comes first, where the other element's vacancies cost nothing. Each method has its own limits, which are named as in r²SCAN. These are outer bounds, which ignore antisites, the host's other compounds and any that the guest would form. A relaxation volume is by how much the defect would swell the crystal at a fixed shape (which the bulk modulus also assumes), from the cell's pressure. The strain energy is roughly what that swelling would take off the solution energy, and hasn't been taken off. A route's highest saddle includes the making of any vacancy, and so is its activation energy in equilibrium, along its easiest direction. Routes and sites that aren't listed aren't compared, and may be lower.", "known_errors": "These solution energies haven't been checked against measurements. Interstitials' barriers in compounds haven't been checked against measurements. In tests, a final mesh 1.6 times as dense moved 9 solution energies by 0.03 eV on average (0.9% of their size, and 0.06 eV at most). Cells of twice the size moved 15 solution energies by 0.05 eV on average (1.4% of their size, and 0.19 eV at most). VASP in our DFT code's place moved 9 solution energies by 0.01 eV on average (0.3% of their size, and 0.03 eV at most).", "doubts": ["Some of these results are doubtful; see the notes after them."], "host": {"name": "Ta₄N₅", "structure": "rock salt with ordered vacancies on a fifth of the metal sites", "space_group": "I4/m (87)", "r²SCAN lattice constants, Å": [6.864, 6.864, 4.267], "r²SCAN bulk modulus, GPa": 311, "supercell": "135 sites, at least 12.6 Å from their images", "formation energy, eV per atom": {"r²SCAN": -1.26, "PBEsol": -1.26, "RPBE": -0.89, "optB86b-vdW": -1.26}, "r²SCAN mean Bader charges, e": {"Ta": 2.19, "N": -1.75}, "r²SCAN chemical potentials, in eV from the pure elements'": {"Ta-rich": {"Ta": 0.0, "N": -2.27}, "N-rich (where Ta vacancies cost nothing)": {"Ta": -1.96, "N": -0.7}}}, "sites": {"on the Ta site": {"solution energy, eV": {"against pure Ta": {"r²SCAN": 3.31, "PBEsol": 3.88, "RPBE": 3.28, "optB86b-vdW": 3.68}, "Ta-rich": {"r²SCAN": 3.31, "PBEsol": 3.88, "RPBE": 3.28, "optB86b-vdW": 3.68}, "N-rich (where Ta vacancies cost nothing)": {"r²SCAN": 1.35, "PBEsol": 1.04, "RPBE": 1.52, "optB86b-vdW": 1.13}}, "agreement": "r²SCAN, PBEsol, RPBE and optB86b-vdW put its value against pure Ta from 3.28 to 3.88 eV, a spread of 18% of r²SCAN's value.", "in r²SCAN": {"guest's nearest atoms' distances, Å": {"N": [1.92, 2.03, 2.17, 2.34]}, "guest's Bader charge, e": 0.73, "guest's Bader volume, Å³": 9.8, "guest's moment, μB": 0.0, "relaxation volume, Å³": 1.0, "those distances in the perfect crystal, Å": {"N": [2.07, 2.14, 2.14, 2.17, 2.2, 2.21]}, "guest's distance from the site, Å": 0.48, "largest move of a host atom, Å": 0.21, "strain energy of the fixed cell, eV": 0.0, "atoms around the guest (x y z from it, Å)": "N 0.71 1.76 0.29; N -0.03 -0.63 -1.93; N -2.13 0.30 0.28; N 1.96 -1.24 0.29; N -0.04 -0.61 2.45; Ta -1.32 2.30 0.32; N -0.70 -2.57 0.28; Ta 2.59 0.78 0.26; Ta -2.11 0.05 -1.84; Ta 2.09 -1.15 -1.78; Ta -2.07 0.04 2.37; N -1.49 2.20 -1.83; Ta -0.82 -2.59 -1.75; Ta 2.02 -1.13 2.36; N 2.73 0.93 -1.88"}}, "on the N site": {"solution energy, eV": {"against pure N": {"r²SCAN": 3.88, "PBEsol": 3.7, "RPBE": 3.26, "optB86b-vdW": 3.75}, "Ta-rich": {"r²SCAN": 1.61, "PBEsol": 1.43, "RPBE": 1.65, "optB86b-vdW": 1.48}, "N-rich (where Ta vacancies cost nothing)": {"r²SCAN": 3.18, "PBEsol": 3.7, "RPBE": 3.06, "optB86b-vdW": 3.52}}, "agreement": "r²SCAN, PBEsol, RPBE and optB86b-vdW put its value against pure N from 3.26 to 3.88 eV, a spread of 16% of r²SCAN's value.", "in r²SCAN": {"guest's nearest atoms' distances, Å": {"N": [2.26, 2.26, 2.31, 2.37, 2.93], "Ta": [2.62, 2.62, 2.66, 2.68]}, "guest's Bader charge, e": 0.04, "guest's Bader volume, Å³": 11.7, "guest's moment, μB": 0.0, "relaxation volume, Å³": 2.6, "those distances in the perfect crystal, Å": {"Ta": [2.14, 2.14, 2.17, 2.2, 2.21]}, "guest's distance from the site, Å": 1.48, "largest move of a host atom, Å": 0.11, "strain energy of the fixed cell, eV": 0.0, "atoms around the guest (x y z from it, Å)": "N 0.69 -0.21 -2.14; N 0.69 -0.21 2.14; N 1.35 1.88 0.00; N 0.07 -2.37 0.00; Ta -1.32 0.52 2.20; Ta -1.32 0.52 -2.20; Ta -0.79 2.54 0.00; Ta -2.06 -1.72 0.01; N 2.80 -0.85 0.00; Ta -0.03 -2.15 2.18; Ta -0.03 -2.15 -2.18; Ta 1.46 1.72 -2.21; Ta 1.46 1.72 2.21; N -2.11 -1.56 -2.11; N -2.12 -1.56 2.12; N -0.60 2.56 2.13; N -0.60 2.56 -2.13", "each Wyckoff site's energy over the lowest, with the quicker settings, eV": [["2b", 1.15], ["8h", 0.0]]}}, "added, as an interstitial": {"solution energy, eV": {"r²SCAN": 2.53, "PBEsol": 2.41, "RPBE": 2.72, "optB86b-vdW": 2.4}, "agreement": "r²SCAN, PBEsol, RPBE and optB86b-vdW put it from 2.40 to 2.72 eV, a spread of 13% of r²SCAN's value.", "in r²SCAN": {"form": "The guest lies off the sites, 2.07 Å from the nearest.", "guest's nearest atoms' distances, Å": {"N": [2.12, 2.13, 2.13, 2.21, 2.37, 2.38]}, "guest's Bader charge, e": 0.71, "guest's Bader volume, Å³": 9.1, "guest's moment, μB": 0.0, "relaxation volume, Å³": 4.8, "atoms around the guest (x y z from it, Å)": "N 0.48 2.06 0.05; N 1.99 -0.76 0.05; N -0.17 -0.11 -2.12; N -0.17 -0.11 2.20; N -2.31 0.55 0.05; N -0.82 -2.24 0.05; Ta 0.57 1.86 -2.16; Ta 1.80 -0.84 -2.16; Ta 0.57 1.86 2.26; Ta 2.62 1.44 0.05; Ta 1.79 -0.84 2.26; Ta -2.13 0.64 -2.15; Ta -0.91 -2.06 -2.15; Ta -2.13 0.64 2.25; Ta -1.70 2.67 0.05; Ta 1.35 -2.87 0.05; Ta -0.91 -2.06 2.25; Ta -2.92 -1.62 0.05", "strain energy of the fixed cell, eV": 0.01}}}, "compared": {"Ta-rich": {"lowest of these sites": {"r²SCAN": "N site", "PBEsol": "N site", "RPBE": "N site", "optB86b-vdW": "N site"}, "each route's highest saddle over the guest on its lowest site, eV": {"as an interstitial": {"r²SCAN": 5.09, "PBEsol": 5.66, "RPBE": 5.11, "optB86b-vdW": 5.36}}}, "N-rich (where Ta vacancies cost nothing)": {"lowest of these sites": {"r²SCAN": "Ta site", "PBEsol": "Ta site", "RPBE": "Ta site", "optB86b-vdW": "Ta site"}, "each route's highest saddle over the guest on its lowest site, eV": {"as an interstitial": {"r²SCAN": 5.35, "PBEsol": 6.05, "RPBE": 5.24, "optB86b-vdW": 5.71}}}}, "notes_on_the_results": {"doubts": ["The route as an interstitial has doubts, which its own record lists."]}, "run_times": ["r²SCAN relaxation of the perfect supercell, in our DFT code (135 atoms): 188 s on 16 vCPUs (AMD EPYC).", "r²SCAN single points at the full cutoff, on the fine mesh with a search for lower electronic states, and on the coarse mesh, in our DFT code, 6 runs (135 to 136 atoms): 647 to 1,361 s each on 16 vCPUs (AMD EPYC).", "single points in PBEsol, RPBE, optB86b-vdW, in our DFT code, 4 runs (135 to 136 atoms): 183 to 551 s each on 8 vCPUs (AMD EPYC).", "relaxations of a reference crystal or molecule in each functional, in our DFT code, 8 runs (1 to 9 atoms): 5 to 170 s each on 8 vCPUs (AMD EPYC).", "a search for single sites' forms with the learned potential PET-MAD-S 1.6, which only proposes structures, 2 runs (135 atoms): 160 to 364 s each on 4 vCPUs (AMD EPYC).", "r²SCAN relaxations of one site, in our DFT code, 2 runs (135 atoms): 146 to 316 s each on 8 vCPUs (AMD EPYC).", "a search for forms and paths with the learned potential PET-MAD-S 1.6, which only proposes structures, 2 runs (136 atoms): 3,437 to 6,409 s each on 8 vCPUs (AMD EPYC).", "a stretch of the search for the lowest path, which is many r²SCAN relaxations and elastic bands, in our DFT code, 26 runs (136 atoms): 572 to 5,132 s each on 16 vCPUs (AMD EPYC, AMD EPYC 9755, Intel Xeon).", "a search for forms and paths with the learned potential PET-OMat-S 1.0, which only proposes structures (136 atoms): 2,989 s on 8 vCPUs (AMD EPYC).", "single points in HSE06, in our DFT code (136 atoms): 57 s on one H200."]}